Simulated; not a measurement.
{"formula": "SrAu2(SO4)4", "space_group": "C2/m", "property": "orbital make-up of the electronic states", "method": {"name": "r²SCAN, with Löwdin's projections of the states", "program": "our DFT code", "known_error": "In our tests on 61 crystals, our DFT code and VASP agreed within 0.05 eV on a centre and 1 point on a share nine times in ten, but another choice of orbitals often changes a share by 10 to 60% of itself, and typically moves a centre by 0.1 eV, or by 0.3 for an early metal's d and 0.7 for a metal's p."}, "notes": ["Our DFT code projects the states on free atoms' orbitals, made orthogonal by Löwdin's method, and our own script averages over energy, so counts and shares are approximate.", "A shell's centre is the mean energy of the middle 80% of its filled states, over all its element's atoms, and its marks are the means around their 10% and 90% points. Its count includes its share of the bonds, so a formally empty shell has one too.", "What a shell has below the lowest energy that is counted, as in the 2s bands of N, O and F, is left out, so its count can be short.", "Energies are from the valence-band top, and states are counted down to −12 eV. A shell may have gaps between its marks, so its centre is a mean and needn't be a level. Weight in a distant band can pull a mark far out, and the centre too.", "The shares of the highest filled and the lowest empty state are means over any states that are degenerate with them. Those within 0.3 eV can differ, since a flatter band nearby can outweigh that state.", "The rest of the states lies in shells that aren't named, such as most elements' outer s, or in no orbital, as between the atoms. Most metals' empty p shells aren't projected on, so their neighbours' counts and shares take in part of that weight.", "The empty d shell of Sr is projected on for the shares, and not for the counts.", "The d shell of Sr is wide enough to take in part of the neighbours' states, so its weight in the filled states can be too high.", "These states are calculated without spin–orbit coupling, which would split Au 5d.", "The remaining notes are on the crystal's structure and ground state.", "In our tests on compounds of Rh, Ir, Pd, Pt or Au with oxygen or a halogen, the gap in r²SCAN was typically 30 to 50% narrower than HSE06's, which may itself be too wide."], "values": {"filled_shells": {"Au 5d": {"electrons_per_atom": 8.9, "centre_eV": -3.41, "lower_mark_eV": -6.8, "upper_mark_eV": -1.3}, "S 3p": {"electrons_per_atom": 1.2, "centre_eV": -6.18, "lower_mark_eV": -8.2, "upper_mark_eV": -2.9}, "O 2p": {"electrons_per_atom": 4.8, "centre_eV": -3.08, "lower_mark_eV": -7.3, "upper_mark_eV": -0.6}}, "shares_within_0.3_eV_of_the_valence_band_top_percent": {"O 2p": 85, "Au 5d": 14, "the rest": 1}, "shares_within_0.3_eV_of_the_conduction_band_bottom_percent": {"O 2p": 51, "Au 5d": 40, "S 3p": 1, "the rest": 7}, "shares_of_the_highest_filled_state_percent": {"O 2p": 80, "Au 5d": 19, "the rest": 1}, "shares_of_the_lowest_empty_state_percent": {"O 2p": 49, "Au 5d": 41, "S 3p": 2, "Sr 4d": 1, "the rest": 8}}, "structure": {"cell": {"a": 9.389, "b": 9.043, "c": 8.903, "beta": 111.69}, "sites": [["Sr", "2a", 0, 0, 0], ["Au", "2c", 0, 0, 0.5], ["Au", "2d", 0, 0.5, 0.5], ["S", "8j", 0.1609, 0.2493, 0.7351], ["O", "8j", 0.0186, 0.348, 0.6692], ["O", "8j", 0.1375, 0.1608, 0.8582], ["O", "8j", 0.1642, 0.152, 0.595], ["O", "8j", 0.2009, 0.1639, 0.2181]], "relaxed_in": "r²SCAN", "starting_structure": "a guess, made by putting other elements into another crystal's structure, and relaxing or resizing it with learned potentials"}, "ground_state": {"method": "r²SCAN", "program": "our DFT code", "energy_above_hull_meV_per_atom": 0, "magnetic_order": "none"}, "run_times": {"this_property": ["Our DFT code, r²SCAN single point with density of states, 2 runs (23 atoms, 48 k-points, 567-point k-mesh for the density of states): 38 to 43 s each on 16 vCPUs (AMD EPYC).", "Of these, the runs added for the analysis of the shells (methods run: r²SCAN) used 10 vCPU-minutes.", "Of these, the runs added for the analysis of the band edges (methods run: r²SCAN) used 11 vCPU-minutes.", "A calculation may also rest on runs that weren't added for it."]}}